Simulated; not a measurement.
{"formula": "CsEuAt3", "space_group": "Cmcm", "property": "orbital make-up of the electronic states", "method": {"name": "r²SCAN+rVV10, with Löwdin's projections of the states", "program": "our DFT code", "known_error": "In our tests on 61 crystals, our DFT code and VASP agreed within 0.05 eV on a centre and 1 point on a share nine times in ten, but another choice of orbitals often changes a share by 10 to 60% of itself, and typically moves a centre by 0.1 eV, or by 0.3 for an early metal's d and 0.7 for a metal's p."}, "notes": ["Our DFT code projects the states on free atoms' orbitals, made orthogonal by Löwdin's method, and our own script averages over energy, so counts and shares are approximate.", "A shell's centre is the mean energy of the middle 80% of its filled states, over all its element's atoms, and its marks are the means around their 10% and 90% points. Its count includes its share of the bonds, so a formally empty shell has one too.", "Energies are from the valence-band top, and states are counted down to −12 eV, or −17 for Cs 5p, Eu 5d and At 6p. A shell may have gaps between its marks, so its centre is a mean and needn't be a level. Weight in a distant band can pull a mark far out, and the centre too.", "The shares of the highest filled and the lowest empty state are means over any states that are degenerate with them. Those within 0.3 eV can differ, since a flatter band nearby can outweigh that state.", "The rest of the states lies in shells that aren't named, such as most elements' outer s, or in no orbital, as between the atoms. Most metals' empty p shells aren't projected on, so their neighbours' counts and shares take in part of that weight.", "The empty d shell of Cs isn't projected on, so the other atoms' shares take in part of that weight.", "The d shell of Eu is wide enough to take in part of the neighbours' states, so its weight in the filled states can be too high.", "These states are calculated without spin–orbit coupling, which would split At 6p, Cs 5p and Eu 4f, and could mix or swap the make-up of the band edges.", "The remaining notes are on the crystal's structure and ground state.", "Nearly all the compounds of At from which the hull is built are copies of like elements' compounds, so a missing competing phase is likelier than usual.", "r²SCAN puts Eu's filled 4f levels too high, which narrows the gap of a compound of divalent Eu or closes it, and its volume can be 5% too small. Spin–orbit coupling, left out unless a result names it, is strong in At. In our r²SCAN tests it raised four astatides' formation energies by 0.2 eV per At atom, lowered KAtF₄'s by as much, and narrowed the astatides' gaps by up to 0.9 eV.", "The ground state's two gaps alone don't show whether spin–orbit coupling has inverted the bands.", "The gap in r²SCAN+rVV10 is typically 20 to 30% too narrow, by our tests.", "With spin–orbit coupling a gap in r²SCAN+rVV10 is usually too narrow, unless the bands are inverted, so it needn't be nearer the real one than the gap without.", "r²SCAN+rVV10 can choose the wrong magnetic order, or give one to a crystal that really has none."], "caution": "The crystal's structure or ground state is in some doubt; see the notes after the results.", "structure": {"cell": {"a": 4.844, "b": 15.893, "c": 12.67}, "sites": [["Cs", "4c", 0, 0.2512, 0.25], ["Eu", "4a", 0, 0, 0], ["At", "4c", 0, 0.9447, 0.25], ["At", "8f", 0, 0.3597, 0.5449]], "relaxed_in": "r²SCAN+rVV10", "starting_structure": "a guess, made by putting other elements into another crystal's structure, with its cell estimated from like compounds, by learned potentials and a fit to DFT's volumes"}, "values": {"filled_shells": {"Cs 5p": {"electrons_per_atom": 6.0, "centre_eV": -9.81, "lower_mark_eV": -9.9, "upper_mark_eV": -9.8}, "Eu 5d": {"electrons_per_atom": 1.3, "centre_eV": -4.78, "lower_mark_eV": -15.7, "upper_mark_eV": -2.9}, "Eu 4f": {"electrons_per_atom": 7.0, "centre_eV": -0.07, "lower_mark_eV": -0.1, "upper_mark_eV": 0.0}, "At 6p": {"electrons_per_atom": 5.4, "centre_eV": -3.26, "lower_mark_eV": -4.1, "upper_mark_eV": -2.6}}, "shares_within_0.3_eV_of_the_valence_band_top_percent": {"Eu 4f": 99, "At 6p": 1}, "shares_within_0.3_eV_of_the_conduction_band_bottom_percent": {"Eu 5d": 67, "At 6p": 3, "the rest": 29}, "shares_of_the_highest_filled_state_percent": {"Eu 4f": 97, "At 6p": 3}, "shares_of_the_lowest_empty_state_percent": {"Eu 5d": 75, "At 6p": 1, "the rest": 24}}, "ground_state": {"method": "r²SCAN+rVV10", "program": "our DFT code", "energy_above_hull_meV_per_atom": 0, "magnetic_order": "antiferromagnetic", "kind_of_order_is_decided_in_this_method": false}, "notes_on_the_results": {"notes": ["The highest energy at which Cs 5p holds most of the states is −9.68 eV, and the next band begins 5.05 eV above that.", "The remaining notes are on the crystal's structure and ground state.", "The magnetic order is undecided, since the lowest states are too close to rank with confidence.", "The gap depends on the order: in r²SCAN+rVV10 and on the same k-points, another state, with a net moment of 7.0 μB per formula unit, has a gap that is 0.09 eV narrower."]}, "run_times": {"this_property": ["Our DFT code, r²SCAN+rVV10 single point with density of states (10 atoms, 108 k-points, 720-point k-mesh for the density of states, spin-polarised): 4.1 min on 16 vCPUs (Intel Xeon)."]}}